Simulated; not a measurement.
{"series": "Zn in conducting borides, oxides and phosphides, on a non-metal's site", "what_changes": "the host", "about": "These values are gathered from the members' own records, and the series may have further members that aren't given here. A pair of members is compared in the methods that have both. The methods disagree on it if two put it in opposite orders, each by more than any stated margin, and it's otherwise too close to tell if one is within that margin. Signs are counted likewise. A percentage is null where the mean size is within the margin. Agreement between methods doesn't show that they're right.", "quantities": [{"quantity": "the solution energy from the guest's element, with the replaced atom going to its own pure element, in eV", "methods_and_checks": [{"for": ["TiB₂ (B site)", "ZrB₂ (B site)", "NbB₂ (B site)", "MoP (P site)", "HfB₂ (B site)", "TaB₂ (B site)", "IrO₂ (O site)"], "about": "Calculated in the DFT code at 0 K, at r²SCAN's structures, which began from a learned potential's search. The other methods are single points. These solution energies haven't been checked against measurements."}, {"for": ["RuO₂ (O site)"], "about": "The other methods are single points. These solution energies haven't been checked against measurements."}], "members": [{"member": "TiB₂ (B site)", "note": "Its own record lists a doubt.", "r²SCAN": 4.06, "PBEsol": 4.11, "RPBE": 4.16, "optB86b-vdW": 4.11}, {"member": "ZrB₂ (B site)", "note": "Its own record lists a doubt.", "r²SCAN": 2.77, "PBEsol": 2.88, "RPBE": 2.97, "optB86b-vdW": 2.9}, {"member": "NbB₂ (B site)", "note": "Its own record lists a doubt.", "r²SCAN": 2.61, "PBEsol": 2.72, "RPBE": 2.83, "optB86b-vdW": 2.72}, {"member": "MoP (P site)", "r²SCAN": 2.24, "PBEsol": 2.24, "RPBE": 2.08, "optB86b-vdW": 2.12}, {"member": "RuO₂ (O site)"}, {"member": "HfB₂ (B site)", "note": "Its own record lists a doubt.", "r²SCAN": 3.05, "PBEsol": 3.13, "RPBE": 3.17, "optB86b-vdW": 3.13}, {"member": "TaB₂ (B site)", "note": "Its own record lists a doubt.", "r²SCAN": 2.65, "PBEsol": 2.74, "RPBE": 2.82, "optB86b-vdW": 2.74}, {"member": "IrO₂ (O site)", "r²SCAN": 4.25, "PBEsol": 4.5, "RPBE": 3.85, "optB86b-vdW": 4.43}]}]}